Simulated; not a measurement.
{"material": "Pnma Ni₃B(010) on F-43m BN(111)B", "family": "metals on semiconductors and insulators", "design": {"substrate": "BN F-43m", "film": "Ni3B", "fit": 1}, "method": "One abrupt interface between two stoichiometric slabs in vacuum, at 0 K, with the film strained to the substrate. Indices are on the axes of each space group's standard setting. Each crystal was relaxed beforehand in r²SCAN+rVV10 in VASP. The learned potential PET-MAD ranked its faces and endings, and with D3 chose the arrangement, and but for magnetic metals and some other magnets set the film's thinning and inner displacements and each slab's far face, which DFT holds as they are. r²SCAN+rVV10 in our DFT code (PAW, 480 eV, dipole correction) relaxed up to 6 Å on each side of the interface, and the same atoms of each slab alone, for up to three pairs of endings. The values are those of the pair with the highest work of separation less the cost of its two cuts, which is the potential's less what the bare slabs gain in DFT. Band edges are those of the unstrained bulk crystals in HSE06, plus any spin–orbit shift from r²SCAN in VASP, lined up by the atoms' potentials in each slab's middle, and followed to the interface along any field there.", "check_against_measurements": {"summary": "The barriers were compared with published measurements on 249 pairs, whatever face was measured and with a pair's two barriers related by its measured gap, and were 0.45 eV off for electrons and 0.53 for holes (root mean square), with the largest misses on wide gaps. Their differences between two substrates under one metal beat predicting none, though for electrons only narrowly without the gaps of over 5 eV, but those between two metals on one substrate didn't: they were 0.44 eV off against 0.38, though 70% of those measured at 0.2 eV or more had the right sign. The works were compared with those of 62 pairs, mostly from liquid drops on ceramics or glass and then raised by 28% (the median by which the solid metals' calculated surface energies exceed their liquids' measured surface tensions), and were 0.76 J/m² too high on average, most of all on nitrides, SiC and diamond, and their differences were worse than predicting none (1.04 against 0.54 J/m²). The dipole is unchecked. Where two metals' barriers were calculated to differ by 0.65 eV or more, the measured difference was typically a third of that, so a ranking of metals is the calculation's, and may not hold in real contacts. The 25 electron barriers that were calculated at 0.6 eV or less, with 1.5 eV or more for holes, were 0.5 eV too low on average. About a fifth of the library was added after this comparison: most of its magnets, ordered alloys and semimetals, every crystal of over 24 atoms, and those with Pr, Nd or a noble gas. Eleven electron barriers with those metals, seven of them Cr's, were then 0.77 eV off, or 0.43 without Cr on BN, which was 2.2 eV too low. Three more were stopped unfinished.", "properties": {"electron barrier": {"bar": "missed, with an error in a change of substrate of 0.63 eV, against a bar of 0.40 and 1.31 for predicting no change", "least_change_taken_as_resolved": "0.65 eV"}, "hole barrier": {"bar": "missed, with an error in a change of substrate of 0.80 eV, against a bar of 0.40 and 1.71 for predicting no change", "least_change_taken_as_resolved": "0.8 eV"}}, "failed": {"a barrier's change between two metals on one substrate": "an error of 0.44 eV, against a bar of 0.40 and 0.38 for predicting no change", "work of separation": "an error in a change of 1.04 J/m², against a bar of 0.45 and 0.54 for predicting no change"}}, "known_limit": "Against measurements of liquid metals on crystals with a gap, this method's works of separation did worse than predicting no change. They are those of ideal, clean faces, and can be many times the measured ones, above all on diamond, SiC and nitrides. Our DFT code often warns that a k-mesh, which is shifted off Γ, lacks the crystal's symmetry. For 107 bulk crystals with that warning, the HSE06 gaps were within 0.1 eV of VASP's. Its effect on the slabs is untested.", "warnings": ["Nothing tests how far the two crystals would react in time, or whether this interface could be grown. Other faces, endings or oxygen contents can give very different values."], "caution": "Some of these results are doubtful; see the notes after them.", "substrate": {"formula": "BN", "space_group": "F-43m", "lattice_lengths_A": [3.611, 3.611, 3.611], "face": "(111)B", "cells_in_the_ending": 4, "outer_planes_before_relaxing": "B, N₄ at 1.6 Å, B₄ at 2.1 Å", "on_the_relaxed_bare_face": "each element's outermost atom lies at a depth of 0.0 Å for B and 0.5 Å for N", "hse06_gap_eV": 5.79, "r2scan_rvv10_gap_without_spin_orbit_coupling_eV": 4.96, "spin_orbit_coupling_included": false, "bare_ionisation_energy_eV": 6.77, "bare_electron_affinity_eV": 0.98}, "film": {"formula": "Ni3B", "space_group": "Pnma", "lattice_lengths_A": [5.139, 6.54, 4.328], "face": "(010)", "cells_in_the_ending": 1, "outer_planes_before_relaxing": "Ni₂, Ni₂ at 0.8 Å, Ni₂B₂ at 2.0 Å", "on_the_relaxed_bare_face": "each element's outermost atom lies at a depth of 0.0 Å for Ni and 1.8 Å for B", "note": "The lattice lengths are the unstrained crystal's, and the bare levels the strained film's.", "bare_work_function_eV": 4.9}, "fit": "2 cells of Ni₃B(010) on 8 of BN(111)B, with [100] along [10-1], in 45.2 Å² and 208 atoms; the film is strained by +2.2% and −0.6% in the plane and −0.5% along its normal", "values": {"electron_barrier_eV": 4.58, "hole_barrier_eV": 1.21, "work_of_separation_J_per_m2": 3.89, "shortest_distance_across_A": 1.86, "interface_dipole_eV": -0.66}, "standard_errors": {"work_of_separation_J_per_m2": 0.1, "electron_barrier_eV": 0.26, "hole_barrier_eV": 0.26, "interface_dipole_eV": 0.41, "shortest_distance_across_A": 0.17}, "definitions": {"electron_barrier_eV": "The substrate's conduction edge less the Fermi level.", "hole_barrier_eV": "The Fermi level less the substrate's valence edge.", "work_of_separation_J_per_m2": "The energy to part the interface into two relaxed slabs, with the film still strained.", "shortest_distance_across_A": "The shortest distance between an atom of the substrate and one of the film.", "interface_dipole_eV": "How far joining raises the film's levels against the substrate's, from where a common vacuum level puts them.", "standard_errors": "Rough allowances for tied endings, a field in a slab, charge in r²SCAN's bands or a semimetal's gap on the k-mesh. They aren't statistical, and leave out the method's own error."}, "search": ["the learned potential PET-MAD, with D3's dispersion, relaxed 48 placings of 6 pairs of endings, and has a work of separation of 3.91 J/m² for this one", "BN(111)B is made neutral by a partly filled outer plane, and ends, before relaxing and in 4 cells of its face, in B, N₄ at 1.6 Å, B₄ at 2.1 Å", "Ni₃B ends, before relaxing and in one cell of its face, in Ni₂, Ni₂ at 0.8 Å, Ni₂B₂ at 2.0 Å"], "other_endings": ["in the same DFT with Ni₃B ending in Ni₂, Ni₂B₂ at 1.2 Å, Ni₂ at 2.5 Å, which ranks 0.02 J/m² behind: electron barrier 4.84 eV, hole barrier 0.95 eV, dipole −1.43 eV and work of separation 3.69 J/m², with a bare work function of 4.39 eV for Ni₃B and Ni–N nearest across (its joined cell's furthest atom, of Ni, moved 0.24 Å; less sure, for a field in a slab, states deep in a bare slab's gap and a rearranged bare slab)", "in the same DFT with Ni₃B ending in Ni₂B₂, Ni₂ at 1.2 Å, Ni₂ at 2.0 Å, which ranks 0.07 J/m² behind: electron barrier 4.14 eV, hole barrier 1.65 eV, dipole +0.02 eV and work of separation 3.80 J/m², with a bare work function of 5.14 eV for Ni₃B and B–N nearest across (its joined cell's furthest atom, of B, moved 0.69 Å; less sure, for a field in a slab, states deep in a bare slab's gap and a rearranged bare slab)", "another pair of endings ties with the first, in this ranking or in the potential's alone, so its values could have come first"], "bonding": "shortest distance across 1.86 Å (Ni–B, the film's atom first); contacts within 1.17 times their covalent radii and 0.7 Å of both atoms' shortest: Ni–B 17.7 per nm² at 1.86–2.26 Å, Ni–N 13.3 per nm² at 1.89–2.06 Å", "structure": {"cell_A": [[5.106, 0.0, 0.0], [0.0, 8.844, 0.0], [0.0, 0.0, 44.8]], "symbols": "B B B N N N N B B B B N N N N B B B B N N N N B B B B N N N N B B B B N N N N B B B B N N N N B B B B N N N N B B B B N N N N B B B B N N N N B B B B N N N N B B B B N N N N B B B B N N N N B B B B N N N N B B B B N N N N B B B B N N N N B B B B N N N N B B B B N N N N B B B B N N N N B Ni Ni B B Ni Ni Ni Ni Ni Ni B B Ni Ni Ni Ni Ni Ni B B Ni Ni Ni Ni Ni Ni B B Ni Ni Ni Ni Ni Ni B B Ni Ni Ni Ni Ni Ni B B Ni Ni Ni Ni Ni Ni B B Ni Ni Ni Ni Ni Ni B B Ni Ni Ni Ni", "substrate_atoms": 144, "positions_from_the_learned_potential_A": [[3.88, 2.18, 7.2], [0.0, 0.06, 7.2], [1.22, 2.18, 7.2], [1.23, 0.76, 7.39], [5.11, 2.9, 7.39], [3.88, 0.76, 7.39], [2.55, 2.95, 7.34], [0.0, 2.96, 8.95], [1.29, 0.73, 8.95], [2.55, 2.95, 9.05], [3.82, 0.73, 8.95], [2.55, 1.47, 9.49], [1.28, 3.69, 9.49], [5.11, 1.47, 9.51], [3.83, 3.69, 9.49], [1.28, 3.68, 11.06], [2.55, 1.47, 11.06], [3.83, 3.68, 11.06], [0.0, 1.47, 11.06], [3.83, 2.21, 11.58], [0.0, 0.0, 11.58], [1.28, 2.21, 11.58], [2.55, -0.0, 11.58], [0.0, 0.0, 13.15], [3.83, 2.21, 13.15], [2.55, -0.0, 13.15], [1.28, 2.21, 13.15], [0.0, 2.95, 13.67], [1.28, 0.74, 13.67], [2.55, 2.95, 13.67], [3.83, 0.74, 13.67], [1.28, 0.74, 15.23], [0.0, 2.95, 15.23], [3.83, 0.74, 15.23], [2.55, 2.95, 15.23], [1.28, 3.68, 15.75], [2.55, 1.47, 15.75], [3.83, 3.68, 15.75], [0.0, 1.47, 15.75], [2.55, 1.47, 17.31], [1.28, 3.68, 17.31], [0.0, 1.47, 17.31], [3.83, 3.68, 17.31], [0.0, 0.0, 17.84], [3.83, 2.21, 17.84], [2.55, -0.0, 17.84], [1.28, 2.21, 17.84], [3.83, 2.21, 19.4], [2.55, 4.42, 19.4], [1.28, 2.21, 19.4], [5.11, 4.42, 19.4], [1.28, 0.74, 19.92], [0.0, 2.95, 19.92], [3.83, 0.74, 19.92], [2.55, 2.95, 19.92], [5.1, 2.94, 21.47], [1.28, 0.74, 21.51], [2.56, 2.94, 21.48], [3.83, 0.74, 21.5], [2.55, 1.48, 22.03], [1.27, 3.69, 21.95], [5.1, 1.48, 22.01], [3.83, 3.68, 21.98], [1.28, 3.72, 23.5], [2.57, 1.49, 23.67], [3.83, 3.68, 23.59], [5.08, 1.48, 23.61], [3.84, 2.22, 24.12], [2.55, 4.41, 23.99], [1.25, 2.27, 24.08], [0.01, 4.43, 24.0], [1.03, 2.84, 25.47], [1.33, 6.6, 7.2], [2.55, 4.48, 7.2], [3.78, 6.6, 7.2], [3.78, 5.19, 7.39], [2.55, 7.32, 7.39], [1.32, 5.19, 7.39], [0.0, 7.37, 7.34], [2.55, 7.38, 8.95], [3.84, 5.15, 8.95], [5.11, 7.37, 9.05], [1.27, 5.15, 8.95], [5.11, 5.9, 9.49], [3.83, 8.11, 9.49], [2.55, 5.9, 9.51], [1.28, 8.11, 9.49], [3.83, 8.11, 11.06], [0.0, 5.9, 11.06], [1.28, 8.11, 11.06], [2.55, 5.9, 11.06], [1.28, 6.63, 11.58], [2.55, 4.42, 11.58], [3.83, 6.63, 11.58], [0.0, 4.42, 11.58], [2.55, 4.42, 13.15], [1.28, 6.63, 13.15], [5.11, 4.42, 13.15], [3.83, 6.63, 13.15], [2.55, 7.37, 13.67], [3.83, 5.16, 13.67], [5.11, 7.37, 13.67], [1.28, 5.16, 13.67], [3.83, 5.16, 15.23], [2.55, 7.37, 15.23], [1.28, 5.16, 15.23], [5.11, 7.37, 15.23], [3.83, 8.11, 15.75], [0.0, 5.9, 15.75], [1.28, 8.11, 15.75], [2.55, 5.9, 15.75], [5.11, 5.9, 17.31], [3.83, 8.11, 17.31], [2.55, 5.9, 17.31], [1.28, 8.11, 17.31], [2.55, 4.42, 17.84], [1.28, 6.63, 17.84], [5.11, 4.42, 17.84], [3.83, 6.63, 17.84], [1.28, 6.63, 19.4], [0.0, 8.84, 19.4], [3.83, 6.63, 19.4], [2.55, 8.84, 19.4], [3.83, 5.16, 19.92], [2.55, 7.37, 19.92], [1.28, 5.16, 19.92], [5.11, 7.37, 19.92], [2.55, 7.37, 21.49], [3.83, 5.16, 21.48], [0.0, 7.37, 21.49], [1.27, 5.16, 21.46], [0.0, 5.9, 21.99], [3.83, 8.1, 22.02], [2.55, 5.9, 21.97], [1.28, 8.11, 22.01], [3.83, 8.11, 23.64], [0.03, 5.89, 23.58], [1.29, 8.1, 23.64], [2.52, 5.87, 23.53], [1.29, 6.62, 24.09], [0.01, 0.0, 24.08], [3.81, 6.57, 24.07], [2.56, 8.84, 24.1], [3.59, 6.03, 25.47], [0.85, 2.73, 37.6], [3.41, 1.69, 37.6], [4.18, 7.89, 37.45], [1.63, 0.95, 37.45], [2.61, 8.41, 36.52], [0.05, 0.43, 36.52], [4.47, 2.63, 35.58], [1.92, 1.79, 35.58], [1.15, 8.33, 34.41], [3.71, 0.51, 34.41], [2.95, 3.08, 34.37], [0.4, 1.34, 34.37], [1.94, 1.79, 33.17], [4.49, 2.62, 33.17], [0.08, 0.42, 32.37], [2.64, 8.43, 32.37], [0.87, 2.74, 31.14], [3.42, 1.7, 31.14], [4.17, 7.99, 31.14], [1.61, 0.86, 31.14], [2.63, 8.41, 29.94], [0.08, 0.44, 29.94], [4.45, 2.65, 29.03], [1.96, 1.8, 29.18], [1.17, 8.35, 27.97], [3.72, 0.5, 27.97], [2.98, 3.13, 27.81], [0.38, 1.36, 27.95], [1.89, 1.81, 26.8], [4.3, 2.34, 26.26], [0.16, 0.19, 25.98], [2.7, 8.66, 25.99], [0.85, 7.15, 37.6], [3.41, 6.11, 37.6], [4.18, 3.47, 37.45], [1.63, 5.37, 37.45], [2.61, 3.99, 36.52], [0.05, 4.85, 36.52], [4.47, 7.05, 35.58], [1.92, 6.21, 35.58], [1.15, 3.91, 34.41], [3.71, 4.93, 34.41], [2.95, 7.5, 34.37], [0.4, 5.76, 34.37], [1.94, 6.22, 33.17], [4.49, 7.04, 33.17], [0.08, 4.84, 32.37], [2.64, 4.01, 32.37], [0.87, 7.16, 31.14], [3.42, 6.12, 31.14], [4.17, 3.57, 31.14], [1.61, 5.28, 31.14], [2.64, 4.03, 29.92], [0.08, 4.83, 29.92], [4.51, 7.05, 29.18], [1.89, 6.21, 29.04], [1.13, 3.86, 27.94], [3.68, 5.0, 27.93], [2.93, 7.49, 27.95], [0.43, 5.72, 27.82], [1.74, 6.51, 26.26], [4.45, 7.05, 26.81], [0.02, 4.64, 25.93], [2.57, 4.21, 25.93]], "relaxed_positions_A": [[3.88, 2.18, 7.2], [0.0, 0.06, 7.2], [1.22, 2.18, 7.2], [1.23, 0.76, 7.39], [5.11, 2.9, 7.39], [3.88, 0.76, 7.39], [2.55, 2.95, 7.34], [0.0, 2.96, 8.95], [1.29, 0.73, 8.95], [2.55, 2.95, 9.05], [3.82, 0.73, 8.95], [2.55, 1.47, 9.49], [1.28, 3.69, 9.49], [5.11, 1.47, 9.51], [3.83, 3.69, 9.49], [1.28, 3.68, 11.06], [2.55, 1.47, 11.06], [3.83, 3.68, 11.06], [0.0, 1.47, 11.06], [3.83, 2.21, 11.58], [0.0, 0.0, 11.58], [1.28, 2.21, 11.58], [2.55, 0.0, 11.58], [0.0, 0.0, 13.15], [3.83, 2.21, 13.15], [2.55, 0.0, 13.15], [1.28, 2.21, 13.15], [0.0, 2.95, 13.67], [1.28, 0.74, 13.67], [2.55, 2.95, 13.67], [3.83, 0.74, 13.67], [1.28, 0.74, 15.23], [0.0, 2.95, 15.23], [3.83, 0.74, 15.23], [2.55, 2.95, 15.23], [1.28, 3.68, 15.75], [2.55, 1.47, 15.75], [3.83, 3.68, 15.75], [0.0, 1.47, 15.75], [2.55, 1.47, 17.31], [1.28, 3.68, 17.31], [0.0, 1.47, 17.31], [3.83, 3.68, 17.31], [0.0, 0.0, 17.84], [3.83, 2.21, 17.84], [2.55, 0.0, 17.84], [1.28, 2.21, 17.84], [3.83, 2.21, 19.4], [2.55, 4.42, 19.4], [1.28, 2.21, 19.4], [5.11, 4.42, 19.4], [1.28, 0.74, 19.92], [0.0, 2.95, 19.92], [3.83, 0.74, 19.92], [2.55, 2.95, 19.92], [5.1, 2.95, 21.48], [1.28, 0.73, 21.51], [2.56, 2.95, 21.49], [3.83, 0.74, 21.5], [2.55, 1.48, 22.03], [1.28, 3.69, 21.97], [5.1, 1.47, 22.01], [3.83, 3.68, 22.0], [1.28, 3.72, 23.51], [2.57, 1.49, 23.66], [3.83, 3.68, 23.59], [5.08, 1.48, 23.59], [3.84, 2.22, 24.13], [2.55, 4.41, 24.02], [1.25, 2.27, 24.07], [0.0, 4.44, 24.03], [1.01, 2.72, 25.46], [1.33, 6.6, 7.2], [2.55, 4.48, 7.2], [3.78, 6.6, 7.2], [3.78, 5.19, 7.39], [2.55, 7.32, 7.39], [1.32, 5.19, 7.39], [0.0, 7.37, 7.34], [2.55, 7.38, 8.95], [3.84, 5.15, 8.95], [5.11, 7.37, 9.05], [1.27, 5.15, 8.95], [5.11, 5.9, 9.49], [3.83, 8.11, 9.49], [2.55, 5.9, 9.51], [1.28, 8.11, 9.49], [3.83, 8.11, 11.06], [0.0, 5.9, 11.06], [1.28, 8.11, 11.06], [2.55, 5.9, 11.06], [1.28, 6.63, 11.58], [2.55, 4.42, 11.58], [3.83, 6.63, 11.58], [0.0, 4.42, 11.58], [2.55, 4.42, 13.15], [1.28, 6.63, 13.15], [5.11, 4.42, 13.15], [3.83, 6.63, 13.15], [2.55, 7.37, 13.67], [3.83, 5.16, 13.67], [5.11, 7.37, 13.67], [1.28, 5.16, 13.67], [3.83, 5.16, 15.23], [2.55, 7.37, 15.23], [1.28, 5.16, 15.23], [5.11, 7.37, 15.23], [3.83, 8.11, 15.75], [0.0, 5.9, 15.75], [1.28, 8.11, 15.75], [2.55, 5.9, 15.75], [5.11, 5.9, 17.31], [3.83, 8.11, 17.31], [2.55, 5.9, 17.31], [1.28, 8.11, 17.31], [2.55, 4.42, 17.84], [1.28, 6.63, 17.84], [5.11, 4.42, 17.84], [3.83, 6.63, 17.84], [1.28, 6.63, 19.4], [0.0, 8.84, 19.4], [3.83, 6.63, 19.4], [2.55, 8.84, 19.4], [3.83, 5.16, 19.92], [2.55, 7.37, 19.92], [1.28, 5.16, 19.92], [5.11, 7.37, 19.92], [2.55, 7.37, 21.49], [3.83, 5.15, 21.49], [0.0, 7.38, 21.49], [1.27, 5.16, 21.47], [0.01, 5.9, 22.0], [3.83, 8.1, 22.02], [2.55, 5.89, 21.98], [1.28, 8.1, 22.01], [3.83, 8.12, 23.62], [0.02, 5.89, 23.58], [1.29, 8.1, 23.63], [2.52, 5.87, 23.53], [1.29, 6.62, 24.1], [0.01, 0.01, 24.08], [3.81, 6.58, 24.06], [2.56, 8.85, 24.1], [3.56, 6.16, 25.45], [0.86, 2.71, 37.64], [3.42, 1.68, 37.63], [4.19, 7.88, 37.49], [1.64, 0.94, 37.49], [2.62, 8.4, 36.56], [0.07, 0.42, 36.56], [4.49, 2.62, 35.62], [1.93, 1.77, 35.62], [1.16, 8.32, 34.45], [3.72, 0.5, 34.45], [2.97, 3.07, 34.41], [0.42, 1.33, 34.41], [1.95, 1.78, 33.21], [4.5, 2.61, 33.21], [0.09, 0.4, 32.4], [2.65, 8.42, 32.4], [0.88, 2.73, 31.18], [3.43, 1.69, 31.18], [4.18, 7.98, 31.18], [1.62, 0.85, 31.18], [2.65, 8.41, 29.97], [0.09, 0.42, 29.97], [4.46, 2.64, 29.05], [1.95, 1.82, 29.21], [1.14, 8.31, 27.98], [3.7, 0.52, 27.97], [2.99, 3.1, 27.81], [0.38, 1.31, 28.02], [1.85, 1.78, 26.84], [4.21, 2.28, 26.16], [0.15, 0.16, 25.97], [2.7, 8.66, 25.98], [0.86, 7.14, 37.64], [3.42, 6.1, 37.63], [4.19, 3.46, 37.49], [1.64, 5.36, 37.49], [2.62, 3.98, 36.56], [0.07, 4.84, 36.56], [4.49, 7.04, 35.62], [1.93, 6.2, 35.62], [1.16, 3.9, 34.45], [3.72, 4.92, 34.45], [2.97, 7.49, 34.41], [0.42, 5.75, 34.41], [1.95, 6.2, 33.21], [4.5, 7.03, 33.21], [0.09, 4.83, 32.4], [2.65, 4.0, 32.4], [0.88, 7.15, 31.18], [3.43, 6.11, 31.18], [4.18, 3.56, 31.18], [1.62, 5.27, 31.18], [2.65, 4.03, 29.96], [0.1, 4.8, 29.96], [4.5, 7.01, 29.21], [1.9, 6.19, 29.05], [1.15, 3.88, 27.97], [3.71, 4.95, 27.96], [2.92, 7.52, 28.02], [0.44, 5.73, 27.82], [1.64, 6.56, 26.13], [4.4, 7.05, 26.85], [0.01, 4.6, 25.96], [2.55, 4.24, 25.95]], "largest_force_eV_per_A": 0.087}, "notes_on_the_results": {"warnings": ["The slab of BN carries a field, by which its levels are put 0.89 eV higher at the interface than in its middle. The values are less sure for that.", "Alone, the slab of BN has states deep in its gap, as a face that isn't fully reconstructed does. Its bare levels, the dipole and the work may therefore be far from a real surface's, and so may the line-up where the crystals hardly bond.", "Alone, the slab of BN has rearranged, moving an atom of B by 1.8 Å. Its bare levels are that slab's, and the work is measured against it."]}, "run_times": ["structure search with the learned potential PET-MAD and D3 (208 atoms): 1,010 s on 16 vCPUs (AMD EPYC).", "r²SCAN+rVV10 potentials and edges of a bulk crystal in our DFT code (2 atoms): 5 s on 16 vCPUs (AMD EPYC).", "HSE06 band edges of a bulk crystal in our DFT code (2 atoms): 6 s on 16 vCPUs (AMD EPYC).", "r²SCAN+rVV10 relaxation of a slab in our DFT code, 7 runs (64 to 208 atoms): 84 to 1,165 s each on 16 vCPUs (Intel Xeon).", "r²SCAN+rVV10 single point of a slab in our DFT code, 7 runs (64 to 208 atoms): 64 to 554 s each on 16 vCPUs (Intel Xeon)."]}